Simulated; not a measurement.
{"formula": "CsAcZnSe3", "space_group": "Cmcm", "property": "Bader charges", "method": {"name": "r²SCAN+rVV10, with Bader's analysis of the density", "program": "our DFT code", "known_error": "In our tests on over 100 crystals, our DFT code's and VASP's mean charges of an element differed by 0.01 e in the median, and by about 0.3 e at most, in perchlorates, where our DFT code's match a calculation with all the electrons."}, "notes": ["A Bader charge is not an oxidation state: in a salt it's usually smaller, and in an alloy it also counts how the atoms share the space.", "Our own script averages the atoms' charges, and gives any maximum of the density on a bond between two like atoms of a non-metal or metalloid to those atoms.", "The values leave out spin–orbit coupling.", "The remaining notes are on the crystal's structure and ground state.", "The gap in r²SCAN+rVV10 is typically 20 to 30% too narrow, by our tests.", "With spin–orbit coupling a gap in r²SCAN+rVV10 is usually too narrow, so it needn't be nearer the real one than the gap without."], "values": {"mean_charges_e": {"Cs": 0.81, "Zn": 0.72, "Ac": 2.0, "Se": -1.18}, "mean_basin_volumes_Å3": {"Cs": 39.5, "Zn": 15.5, "Ac": 25.4, "Se": 40.9}}, "structure": {"cell": {"a": 4.421, "b": 15.554, "c": 11.828}, "sites": [["Cs", "4c", 0, 0.2611, 0.25], ["Zn", "4c", 0, 0.5443, 0.25], ["Ac", "4a", 0, 0, 0], ["Se", "4c", 0, 0.948, 0.25], ["Se", "8f", 0, 0.3735, 0.5753]], "relaxed_in": "r²SCAN+rVV10", "starting_structure": "a guess, made by putting other elements into another crystal's structure, and relaxing or resizing it with learned potentials"}, "ground_state": {"method": "r²SCAN+rVV10", "program": "our DFT code", "energy_above_hull_meV_per_atom": 22, "magnetic_order": "none"}, "run_times": {"this_property": ["Our DFT code, r²SCAN+rVV10 single point with Bader charges (12 atoms, 120 k-points): 95 s on 4 vCPUs (Intel Xeon)."]}}